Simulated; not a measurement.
{"material": "P-62m Pd₂Si(10-10) on I4₁/a CaZnF₄(101)", "family": "metals on semiconductors and insulators", "design": {"substrate": "CaZnF4", "film": "Pd2Si", "fit": 1}, "method": "One abrupt interface between two stoichiometric slabs in vacuum, at 0 K, with the film strained to the substrate. Indices are on the axes of each space group's standard setting. Each crystal was relaxed beforehand in r²SCAN+rVV10 in VASP. The learned potential PET-MAD ranked its faces and endings, and with D3 chose the arrangement, and but for magnetic metals and some other magnets set the film's thinning and inner displacements and each slab's far face, which DFT holds as they are. r²SCAN+rVV10 in our DFT code (PAW, 480 eV, dipole correction) relaxed up to 6 Å on each side of the interface, and the same atoms of each slab alone, for up to three pairs of endings. The values are those of the pair whose joined cell has the lowest energy in that DFT, once their unlike far faces are allowed for. The joined cells have the same atoms, and what one far face costs more than another is taken from single points of the same method, on slabs as wide as one repeat of the ending, which have those far faces, as the potential relaxed them, under the same top. Band edges are those of the unstrained bulk crystals in HSE06, plus any spin–orbit shift, lined up by the atoms' potentials in each slab's middle, and followed to the interface along any field there. The spin–orbit shifts of CaZnF₄ are from r²SCAN in VASP.", "check_against_measurements": {"summary": "The barriers were compared with published measurements on 249 pairs, whatever face was measured and with a pair's two barriers related by its measured gap, and were 0.45 eV off for electrons and 0.53 for holes (root mean square), with the largest misses on wide gaps. Their differences between two substrates under one metal beat predicting none, though for electrons only narrowly without the gaps of over 5 eV, but those between two metals on one substrate didn't: they were 0.44 eV off against 0.38, though 70% of those measured at 0.2 eV or more had the right sign. The works were compared with those of 62 pairs, mostly from liquid drops on ceramics or glass and then raised by 28% (the median by which the solid metals' calculated surface energies exceed their liquids' measured surface tensions), and were 0.76 J/m² too high on average, most of all on nitrides, SiC and diamond, and their differences were worse than predicting none (1.04 against 0.54 J/m²). The dipole is unchecked. Where two metals' barriers were calculated to differ by 0.65 eV or more, the measured difference was typically a third of that, so a ranking of metals is the calculation's, and may not hold in real contacts. The 25 electron barriers that were calculated at 0.6 eV or less, with 1.5 eV or more for holes, were 0.5 eV too low on average. About a fifth of the library was added after this comparison: most of its magnets, ordered alloys and semimetals, every crystal of over 24 atoms, and those with Pr, Nd or a noble gas. Eleven electron barriers with those metals, seven of them Cr's, were then 0.77 eV off, or 0.43 without Cr on BN, which was 2.2 eV too low. Three more were stopped unfinished.", "properties": {"electron barrier": {"bar": "missed, with an error in a change of substrate of 0.63 eV, against a bar of 0.40 and 1.31 for predicting no change", "least_change_taken_as_resolved": "0.65 eV"}, "hole barrier": {"bar": "missed, with an error in a change of substrate of 0.80 eV, against a bar of 0.40 and 1.71 for predicting no change", "least_change_taken_as_resolved": "0.8 eV"}}, "failed": {"a barrier's change between two metals on one substrate": "an error of 0.44 eV, against a bar of 0.40 and 0.38 for predicting no change", "work of separation": "an error in a change of 1.04 J/m², against a bar of 0.45 and 0.54 for predicting no change"}}, "known_limit": "Against measurements of liquid metals on crystals with a gap, this method's works of separation did worse than predicting no change. They are those of ideal, clean faces, and can be many times the measured ones, above all on diamond, SiC and nitrides. Our DFT code often warns that a k-mesh, which is shifted off Γ, lacks the crystal's symmetry. For 107 bulk crystals with that warning, the HSE06 gaps were within 0.1 eV of VASP's. Its effect on the slabs is untested.", "warnings": ["Nothing tests how far the two crystals would react in time, or whether this interface could be grown. Other faces, endings or oxygen contents can give very different values."], "caution": "Some of these results are doubtful; see the notes after them.", "substrate": {"formula": "CaZnF4", "space_group": "I4_1/a", "lattice_lengths_A": [5.239, 5.239, 10.921], "face": "(101)", "cells_in_the_ending": 1, "outer_planes_before_relaxing": "F, Zn at 0.4 Å, F at 0.9 Å, F at 1.2 Å", "on_the_relaxed_bare_face": "each element's outermost atom lies at a depth of 0.0 Å for F, 0.8 Å for Zn and 1.4 Å for Ca", "hse06_gap_eV": 7.82, "r2scan_rvv10_gap_without_spin_orbit_coupling_eV": 6.02, "spin_orbit_coupling_included": true, "bare_ionisation_energy_eV": 10.13, "bare_electron_affinity_eV": 2.31}, "film": {"formula": "Pd2Si", "space_group": "P-62m", "lattice_lengths_A": [6.466, 6.466, 3.492], "face": "(10-10)", "cells_in_the_ending": 1, "outer_planes_before_relaxing": "Pd₂Si, Pd at 1.5 Å, Si at 1.9 Å, Pd at 2.2 Å", "on_the_relaxed_bare_face": "each element's outermost atom lies at a depth of 0.0 Å for Pd and 0.1 Å for Si", "note": "The lattice lengths are the unstrained crystal's, and the bare levels the strained film's.", "bare_work_function_eV": 4.83}, "fit": "4 cells of Pd₂Si(10-10) on 3 of CaZnF₄(101), with [1-210] along [11-1], in 95.2 Å² and 252 atoms; the film is strained by +4.1% and +1.3% in the plane and −3.4% along its normal", "values": {"electron_barrier_eV": 2.7, "hole_barrier_eV": 5.13, "work_of_separation_J_per_m2": 0.96, "shortest_distance_across_A": 1.65, "interface_dipole_eV": -0.17}, "standard_errors": {}, "definitions": {"electron_barrier_eV": "The substrate's conduction edge less the Fermi level.", "hole_barrier_eV": "The Fermi level less the substrate's valence edge.", "work_of_separation_J_per_m2": "The energy to part the interface into two relaxed slabs, with the film still strained.", "shortest_distance_across_A": "The shortest distance between an atom of the substrate and one of the film.", "interface_dipole_eV": "How far joining raises the film's levels against the substrate's, from where a common vacuum level puts them."}, "search": ["the learned potential PET-MAD, with D3's dispersion, relaxed 96 placings of 6 pairs of endings, and has a work of separation of 1.03 J/m² for this one", "CaZnF₄ ends, before relaxing and in one cell of its face, in F, Zn at 0.4 Å, F at 0.9 Å, F at 1.2 Å", "Pd₂Si ends, before relaxing and in one cell of its face, in Pd₂Si, Pd at 1.5 Å, Si at 1.9 Å, Pd at 2.2 Å"], "other_endings": null, "bonding": "shortest distance across 1.65 Å (Si–F, the film's atom first); contacts within 1.17 times their covalent radii and 0.7 Å of both atoms' shortest: Si–F 2.1 per nm² at 1.65–1.66 Å, Si–Zn 1.1 per nm² at 2.46 Å, Pd–Zn 6.3 per nm² at 2.59–2.95 Å", "structure": {"cell_A": [[-2.62, 6.056, 0.0], [-13.099, -6.056, 0.0], [0.0, 0.0, 48.0]], "symbols": "F Zn F F Ca F F Ca F F Zn F F Zn F F Ca F F Ca F F Zn F F Zn F F Ca F F Ca F F Zn F F Zn F F Ca F F Ca F F Zn F F Zn F F Ca F F Ca F F Zn F F Zn F F Ca F F Ca F F Zn F F Zn F F Ca F F Ca F F Zn F F Zn F F Ca F F Ca F F Zn F F Zn F F Ca F F Ca F F Zn F F Zn F F Ca F F Ca F F Zn F F Zn F F Ca F F Ca F F Zn F F Zn F F Ca F F Ca F F Zn F Pd Si Pd Pd Si Pd Pd Pd Si Pd Si Pd Pd Si Pd Pd Pd Si Pd Si Pd Pd Si Pd Pd Pd Si Pd Si Pd Pd Si Pd Pd Pd Si Pd Si Pd Pd Si Pd Pd Pd Si Pd Si Pd Pd Si Pd Pd Pd Si Pd Si Pd Pd Si Pd Pd Pd Si Pd Si Pd Pd Si Pd Pd Pd Si Pd Si Pd Pd Si Pd Pd Pd Si Pd Si Pd Pd Si Pd Pd Pd Si Pd Si Pd Pd Si Pd Pd Pd Si Pd Si Pd Pd Si Pd Pd Pd Si", "substrate_atoms": 144, "positions_from_the_learned_potential_A": [[-9.7, 0.3, 6.58], [-5.44, 1.7, 7.38], [-6.79, 3.23, 7.43], [-4.32, 3.27, 7.65], [-3.13, -0.93, 7.98], [-7.03, 0.83, 8.11], [-9.62, 0.86, 9.14], [-8.1, 2.66, 9.23], [-4.11, 4.82, 9.8], [-4.07, -1.71, 10.03], [-5.51, 0.07, 10.56], [-6.7, 1.61, 10.77], [-9.23, 2.66, 11.23], [-5.33, 4.04, 11.48], [-9.52, 0.07, 12.06], [-1.66, -0.59, 12.37], [-7.86, 1.52, 12.77], [-6.59, 3.5, 12.88], [-3.89, 3.14, 13.84], [-5.24, -0.94, 13.95], [-6.19, 1.17, 14.35], [-8.81, 0.51, 14.67], [-5.24, 2.66, 15.13], [-6.59, 3.97, 15.56], [-3.89, 4.94, 15.88], [-7.86, 0.2, 16.31], [-4.28, 2.34, 16.78], [-6.9, 1.68, 17.1], [-5.24, -2.27, 17.49], [-3.97, -0.29, 17.61], [-3.89, 5.41, 18.56], [-5.24, 1.33, 18.67], [-6.19, 3.44, 19.07], [-8.81, 2.78, 19.39], [-2.62, -1.14, 19.83], [-9.2, 0.11, 20.29], [-6.54, 1.14, 20.65], [-7.88, 2.46, 21.02], [-4.33, 4.73, 21.52], [-6.99, 3.9, 21.93], [-10.42, -0.11, 22.21], [-9.23, 1.92, 22.29], [-6.51, 1.6, 23.55], [-5.19, 3.65, 23.35], [-3.7, -0.38, 23.76], [-3.79, 5.3, 24.16], [-7.96, 1.07, 24.71], [-9.25, 2.47, 24.91], [-4.47, 0.3, 6.58], [-13.3, -4.36, 7.38], [-1.55, 3.23, 7.43], [-12.18, -2.78, 7.65], [-13.61, -0.93, 7.98], [-1.79, 0.83, 8.11], [-4.39, 0.86, 9.14], [-2.86, 2.66, 9.23], [-11.97, -1.24, 9.8], [-14.55, -1.71, 10.03], [-0.27, 0.07, 10.56], [-1.46, 1.61, 10.77], [-3.99, 2.66, 11.23], [-13.19, -2.02, 11.48], [-4.28, 0.07, 12.06], [-12.14, -0.59, 12.37], [-2.62, 1.52, 12.77], [-14.45, -2.56, 12.88], [-11.75, -2.91, 13.84], [-2.62, 5.12, 13.95], [-0.95, 1.17, 14.35], [-3.57, 0.51, 14.67], [-13.1, -3.4, 15.13], [-14.45, -2.09, 15.56], [-11.75, -1.12, 15.88], [-2.62, 0.2, 16.31], [-12.14, -3.72, 16.78], [-1.66, 1.68, 17.1], [-2.62, 3.79, 17.49], [-14.45, -0.29, 17.61], [-11.75, -0.65, 18.56], [-13.1, -4.73, 18.67], [-14.05, -2.62, 19.07], [-3.57, 2.78, 19.39], [-13.14, -1.09, 19.78], [-4.01, 0.11, 20.29], [-1.2, 1.21, 20.67], [-2.61, 2.47, 21.02], [-12.17, -1.43, 21.43], [-1.74, 4.02, 21.81], [-5.27, 0.04, 22.21], [-4.13, 2.04, 22.13], [-1.41, 1.78, 23.28], [-13.11, -2.45, 23.2], [-13.91, -0.43, 23.96], [-11.34, -1.28, 24.04], [-2.52, 0.91, 24.58], [-3.99, 2.35, 24.75], [-14.94, 0.3, 6.58], [-10.68, 1.7, 7.38], [-9.41, -2.82, 7.43], [-6.94, -2.78, 7.65], [-8.37, -0.93, 7.98], [-12.27, 0.83, 8.11], [-12.24, -5.19, 9.14], [-10.72, -3.4, 9.23], [-6.73, -1.24, 9.8], [-9.31, -1.71, 10.03], [-10.75, 0.07, 10.56], [-11.94, 1.61, 10.77], [-11.85, -3.4, 11.23], [-7.95, -2.02, 11.48], [-14.76, 0.07, 12.06], [-6.9, -0.59, 12.37], [-10.48, -4.53, 12.77], [-9.21, -2.56, 12.88], [-6.51, -2.91, 13.84], [-10.48, -0.94, 13.95], [-11.43, 1.17, 14.35], [-14.05, 0.51, 14.67], [-7.86, -3.4, 15.13], [-9.21, -2.09, 15.56], [-6.51, -1.12, 15.88], [-13.1, 0.2, 16.31], [-9.52, 2.34, 16.78], [-9.52, -4.38, 17.1], [-10.48, -2.27, 17.49], [-9.21, -0.29, 17.61], [-6.51, -0.65, 18.56], [-10.48, 1.33, 18.67], [-8.81, -2.62, 19.07], [-11.43, -3.28, 19.39], [-7.83, -1.16, 19.85], [-14.39, 0.26, 20.35], [-11.67, 1.17, 20.7], [-10.53, -3.72, 21.0], [-6.94, -1.44, 21.59], [-9.58, -2.27, 21.87], [-13.09, -6.01, 22.35], [-11.84, -4.09, 22.37], [-11.63, 1.43, 23.63], [-7.91, -2.61, 23.35], [-8.61, -0.45, 23.71], [-6.04, -1.02, 24.88], [-12.36, 0.23, 24.98], [-12.45, -3.84, 25.04], [-8.53, 0.33, 41.42], [-7.53, -1.81, 41.01], [-11.04, 1.59, 40.63], [-9.67, -1.55, 39.68], [-8.85, 1.24, 39.34], [-7.23, -2.67, 38.83], [-10.8, 1.06, 37.41], [-8.29, -0.22, 37.52], [-9.24, -2.57, 37.45], [-7.25, -2.61, 36.05], [-8.89, 1.26, 35.7], [-9.72, -1.43, 35.32], [-11.04, 1.6, 34.23], [-7.58, -1.77, 33.85], [-8.56, 0.42, 33.5], [-9.5, -1.92, 32.07], [-9.6, 2.81, 32.07], [-10.55, 0.46, 32.07], [-8.59, 0.43, 30.63], [-7.45, -1.74, 30.27], [-11.08, 1.7, 29.89], [-9.58, -1.75, 29.1], [-8.96, 1.34, 28.48], [-7.05, -2.44, 27.93], [-10.86, 1.22, 26.92], [-8.5, -0.33, 26.83], [-9.16, -2.65, 26.85], [-5.26, 1.85, 41.42], [-4.25, -0.3, 41.01], [-7.77, 3.1, 40.63], [-6.4, -0.04, 39.68], [-5.58, 2.75, 39.34], [-3.96, -1.15, 38.83], [-7.52, 2.57, 37.41], [-5.01, 1.3, 37.52], [-5.97, -1.05, 37.45], [-3.97, -1.1, 36.05], [-5.62, 2.77, 35.7], [-6.45, 0.09, 35.32], [-7.76, 3.12, 34.23], [-4.31, -0.26, 33.85], [-5.28, 1.93, 33.5], [-6.22, -0.41, 32.07], [-6.32, 4.33, 32.07], [-7.27, 1.98, 32.07], [-5.27, 1.97, 30.64], [-4.42, -0.36, 30.27], [-7.76, 3.12, 29.94], [-6.44, 0.14, 28.91], [-5.61, 2.82, 28.46], [-4.22, -1.17, 27.9], [-7.4, 2.31, 27.0], [-4.78, 1.35, 26.76], [-6.16, -0.6, 26.48], [-1.98, 3.36, 41.42], [-0.98, 1.22, 41.01], [-4.49, 4.62, 40.63], [-3.12, 1.48, 39.68], [-2.3, 4.27, 39.34], [-0.68, 0.36, 38.83], [-4.25, 4.08, 37.41], [-1.74, 2.81, 37.52], [-2.69, 0.46, 37.45], [-0.7, 0.42, 36.05], [-2.34, 4.29, 35.7], [-3.18, 1.6, 35.32], [-4.49, 4.63, 34.23], [-1.03, 1.26, 33.85], [-2.01, 3.45, 33.5], [-2.95, 1.1, 32.07], [-3.05, 5.84, 32.07], [-4.0, 3.49, 32.07], [-2.06, 3.46, 30.63], [-0.92, 1.26, 30.27], [-4.54, 4.71, 29.89], [-3.04, 1.26, 29.13], [-2.4, 4.36, 28.48], [-0.44, 0.58, 27.91], [-4.27, 4.18, 27.0], [-1.97, 2.63, 26.84], [-2.6, 0.3, 26.96], [-11.81, -1.18, 41.42], [-10.8, -3.32, 41.01], [-14.32, 0.08, 40.63], [-12.94, -3.06, 39.68], [-12.13, -0.28, 39.34], [-10.51, -4.18, 38.83], [-14.07, -0.46, 37.41], [-11.56, -1.73, 37.52], [-12.52, -4.08, 37.45], [-10.52, -4.12, 36.05], [-12.17, -0.26, 35.7], [-13.0, -2.94, 35.32], [-14.31, 0.09, 34.23], [-10.86, -3.29, 33.85], [-11.83, -1.09, 33.5], [-12.77, -3.44, 32.07], [-12.87, 1.3, 32.07], [-13.82, -1.05, 32.07], [-11.8, -1.05, 30.63], [-10.93, -3.38, 30.27], [-14.29, 0.11, 29.94], [-12.99, -2.93, 28.99], [-12.12, -0.13, 28.47], [-10.76, -4.14, 27.86], [-13.86, -0.82, 27.01], [-11.23, -1.52, 26.74], [-12.74, -3.41, 26.61]], "relaxed_positions_A": [[-9.7, 0.3, 6.58], [-5.44, 1.7, 7.38], [-6.79, 3.23, 7.43], [-4.32, 3.27, 7.65], [-3.13, -0.93, 7.98], [-7.03, 0.83, 8.11], [-9.62, 0.86, 9.14], [-8.1, 2.66, 9.23], [-4.11, 4.82, 9.8], [-4.07, -1.71, 10.03], [-5.51, 0.07, 10.56], [-6.7, 1.61, 10.77], [-9.23, 2.66, 11.23], [-5.33, 4.04, 11.48], [-9.52, 0.07, 12.06], [-1.66, -0.59, 12.37], [-7.86, 1.52, 12.77], [-6.59, 3.5, 12.88], [-3.89, 3.14, 13.84], [-5.24, -0.94, 13.95], [-6.19, 1.17, 14.35], [-8.81, 0.51, 14.67], [-5.24, 2.66, 15.13], [-6.59, 3.97, 15.56], [-3.89, 4.94, 15.88], [-7.86, 0.2, 16.31], [-4.28, 2.34, 16.78], [-6.9, 1.68, 17.1], [-5.24, -2.27, 17.49], [-3.97, -0.29, 17.61], [-3.89, 5.41, 18.56], [-5.24, 1.33, 18.67], [-6.19, 3.44, 19.07], [-8.81, 2.78, 19.39], [-2.61, -1.15, 19.86], [-9.23, 0.09, 20.27], [-6.57, 1.12, 20.6], [-7.89, 2.45, 21.04], [-4.3, 4.71, 21.52], [-6.96, 3.9, 21.86], [-10.44, -0.08, 22.22], [-9.34, 1.96, 22.19], [-6.56, 1.61, 23.47], [-5.2, 3.62, 23.35], [-3.68, -0.42, 23.69], [-3.79, 5.29, 24.14], [-7.97, 1.11, 24.75], [-9.2, 2.58, 24.79], [-4.47, 0.3, 6.58], [-13.3, -4.36, 7.38], [-1.55, 3.23, 7.43], [-12.18, -2.78, 7.65], [-13.61, -0.93, 7.98], [-1.79, 0.83, 8.11], [-4.39, 0.86, 9.14], [-2.86, 2.66, 9.23], [-11.97, -1.24, 9.8], [-14.55, -1.71, 10.03], [-0.27, 0.07, 10.56], [-1.46, 1.61, 10.77], [-3.99, 2.66, 11.23], [-13.19, -2.02, 11.48], [-4.28, 0.07, 12.06], [-12.14, -0.59, 12.37], [-2.62, 1.52, 12.77], [-14.45, -2.56, 12.88], [-11.75, -2.91, 13.84], [-2.62, 5.12, 13.95], [-0.95, 1.17, 14.35], [-3.57, 0.51, 14.67], [-13.1, -3.4, 15.13], [-14.45, -2.09, 15.56], [-11.75, -1.12, 15.88], [-2.62, 0.2, 16.31], [-12.14, -3.72, 16.78], [-1.66, 1.68, 17.1], [-2.62, 3.79, 17.49], [-14.45, -0.29, 17.61], [-11.75, -0.65, 18.56], [-13.1, -4.73, 18.67], [-14.05, -2.62, 19.07], [-3.57, 2.78, 19.39], [-13.14, -1.1, 19.81], [-4.02, 0.1, 20.27], [-1.23, 1.19, 20.62], [-2.61, 2.46, 21.04], [-12.16, -1.44, 21.43], [-1.72, 4.02, 21.77], [-5.27, 0.06, 22.21], [-4.19, 2.05, 22.03], [-1.42, 1.76, 23.22], [-13.13, -2.44, 23.22], [-13.91, -0.4, 23.87], [-11.36, -1.27, 24.01], [-2.49, 0.85, 24.57], [-3.96, 2.23, 24.62], [-14.94, 0.3, 6.58], [-10.68, 1.7, 7.38], [-9.41, -2.82, 7.43], [-6.94, -2.78, 7.65], [-8.37, -0.93, 7.98], [-12.27, 0.83, 8.11], [-12.24, -5.19, 9.14], [-10.72, -3.4, 9.23], [-6.73, -1.24, 9.8], [-9.31, -1.71, 10.03], [-10.75, 0.07, 10.56], [-11.94, 1.61, 10.77], [-11.85, -3.4, 11.23], [-7.95, -2.02, 11.48], [-14.76, 0.07, 12.06], [-6.9, -0.59, 12.37], [-10.48, -4.53, 12.77], [-9.21, -2.56, 12.88], [-6.51, -2.91, 13.84], [-10.48, -0.94, 13.95], [-11.43, 1.17, 14.35], [-14.05, 0.51, 14.67], [-7.86, -3.4, 15.13], [-9.21, -2.09, 15.56], [-6.51, -1.12, 15.88], [-13.1, 0.2, 16.31], [-9.52, 2.34, 16.78], [-9.52, -4.38, 17.1], [-10.48, -2.27, 17.49], [-9.21, -0.29, 17.61], [-6.51, -0.65, 18.56], [-10.48, 1.33, 18.67], [-8.81, -2.62, 19.07], [-11.43, -3.28, 19.39], [-7.83, -1.16, 19.87], [-14.41, 0.24, 20.32], [-11.72, 1.14, 20.66], [-10.54, -3.7, 21.02], [-6.93, -1.44, 21.59], [-9.57, -2.24, 21.82], [-13.09, -6.02, 22.35], [-11.88, -4.07, 22.33], [-11.68, 1.44, 23.6], [-7.96, -2.59, 23.35], [-8.61, -0.39, 23.65], [-6.03, -0.9, 24.93], [-12.38, 0.24, 25.0], [-12.46, -3.83, 25.05], [-8.51, 0.34, 41.43], [-7.5, -1.81, 41.02], [-11.01, 1.59, 40.64], [-9.64, -1.55, 39.69], [-8.82, 1.24, 39.35], [-7.21, -2.66, 38.84], [-10.77, 1.06, 37.42], [-8.26, -0.21, 37.53], [-9.22, -2.56, 37.46], [-7.22, -2.61, 36.06], [-8.86, 1.26, 35.71], [-9.7, -1.42, 35.33], [-11.01, 1.61, 34.24], [-7.55, -1.77, 33.86], [-8.53, 0.42, 33.51], [-9.47, -1.92, 32.08], [-9.57, 2.82, 32.08], [-10.52, 0.47, 32.08], [-8.57, 0.44, 30.61], [-7.42, -1.74, 30.28], [-11.06, 1.67, 29.88], [-9.53, -1.77, 29.13], [-8.94, 1.36, 28.47], [-7.02, -2.42, 27.92], [-10.83, 1.21, 26.93], [-8.49, -0.32, 26.84], [-9.12, -2.66, 26.89], [-5.23, 1.85, 41.43], [-4.22, -0.29, 41.02], [-7.74, 3.11, 40.64], [-6.37, -0.03, 39.69], [-5.55, 2.76, 39.35], [-3.93, -1.15, 38.84], [-7.5, 2.57, 37.42], [-4.99, 1.3, 37.53], [-5.94, -1.05, 37.46], [-3.95, -1.09, 36.06], [-5.59, 2.78, 35.71], [-6.42, 0.09, 35.33], [-7.73, 3.12, 34.24], [-4.28, -0.25, 33.86], [-5.26, 1.94, 33.51], [-6.2, -0.41, 32.08], [-6.3, 4.33, 32.08], [-7.25, 1.98, 32.08], [-5.24, 1.99, 30.63], [-4.39, -0.35, 30.28], [-7.73, 3.13, 29.93], [-6.4, 0.11, 28.92], [-5.56, 2.84, 28.45], [-4.18, -1.16, 27.9], [-7.36, 2.3, 27.02], [-4.71, 1.4, 26.77], [-6.12, -0.53, 26.53], [-1.96, 3.36, 41.43], [-0.95, 1.22, 41.02], [-4.47, 4.62, 40.64], [-3.09, 1.48, 39.69], [-2.27, 4.27, 39.35], [-0.66, 0.37, 38.84], [-4.22, 4.09, 37.42], [-1.71, 2.82, 37.53], [-2.67, 0.47, 37.46], [-0.67, 0.42, 36.06], [-2.32, 4.29, 35.71], [-3.15, 1.61, 35.33], [-4.46, 4.63, 34.24], [-1.01, 1.26, 33.86], [-1.98, 3.45, 33.51], [-2.92, 1.11, 32.08], [-3.02, 5.84, 32.08], [-3.97, 3.49, 32.08], [-2.04, 3.48, 30.63], [-0.91, 1.26, 30.28], [-4.52, 4.73, 29.91], [-3.01, 1.27, 29.13], [-2.39, 4.36, 28.47], [-0.41, 0.58, 27.9], [-4.24, 4.18, 27.0], [-1.95, 2.64, 26.86], [-2.56, 0.3, 26.97], [-11.78, -1.18, 41.43], [-10.77, -3.32, 41.02], [-14.29, 0.08, 40.64], [-12.92, -3.06, 39.69], [-12.1, -0.27, 39.35], [-10.48, -4.18, 38.84], [-14.05, -0.45, 37.42], [-11.54, -1.73, 37.53], [-12.49, -4.08, 37.46], [-10.5, -4.12, 36.06], [-12.14, -0.25, 35.71], [-12.97, -2.94, 35.33], [-14.28, 0.09, 34.24], [-10.83, -3.28, 33.86], [-11.81, -1.09, 33.51], [-12.75, -3.43, 32.08], [-12.85, 1.3, 32.08], [-13.79, -1.05, 32.08], [-11.78, -1.04, 30.62], [-10.9, -3.38, 30.28], [-14.26, 0.11, 29.93], [-12.95, -2.97, 28.99], [-12.08, -0.12, 28.48], [-10.74, -4.13, 27.85], [-13.8, -0.81, 27.05], [-11.18, -1.51, 26.74], [-12.72, -3.38, 26.62]], "largest_force_eV_per_A": 0.031}, "notes_on_the_results": {"warnings": ["The joined cell has rearranged, moving an atom of Zn in CaZnF₄ by 1.2 Å, and another search could end elsewhere.", "The crystals have begun to react or mix, and the values include that. These atoms have lost at least half of their shortest bonds to their own crystal, and are bonded to the other: 1 F of CaZnF₄ (from Zn to Si).", "The comparison with measurements ranked the pairs of endings by their works of separation less the learned potential's costs of cutting their faces, and wasn't repeated with this ranking."], "why_null": "Values of other_endings that aren't known to be sound are left out."}, "run_times": ["structure search with the learned potential PET-MAD and D3 (252 atoms): 1,238 s on 16 vCPUs (AMD EPYC).", "r²SCAN+rVV10 potentials and edges of a bulk crystal in our DFT code (12 atoms): 9 s on 16 vCPUs (AMD EPYC).", "HSE06 band edges of a bulk crystal in our DFT code (12 atoms): 11 s on 16 vCPUs (AMD EPYC).", "r²SCAN+rVV10 relaxation of a slab in our DFT code, 7 runs (108 to 252 atoms): 141 to 3,237 s each on 16 vCPUs (AMD EPYC, Intel Xeon).", "r²SCAN+rVV10 single point of a slab in our DFT code, 3 runs (252 atoms): 381 to 642 s each on 60 vCPUs (AMD EPYC).", "r²SCAN+rVV10 single point of a slab in our DFT code, 4 runs (108 to 144 atoms): 168 to 277 s each on 16 vCPUs (Intel Xeon).", "r²SCAN+rVV10 single points of two or three slabs that differ in their far faces, for the ranking, in our DFT code, 2 runs (27 to 36 atoms): 150 s each on 16 vCPUs (Intel Xeon).", "HSE06 band edges of CaZnF₄, at listed points and over the zone, in our DFT code (12 atoms): 20 s on 16 vCPUs (AMD EPYC)."]}